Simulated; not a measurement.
{"material": "F-43m InSb(110) on Pnma PrScO₃(100)", "family": "junctions of semiconductors and insulators", "design": {"substrate": "PrScO3", "film": "InSb", "fit": 1}, "method": "One abrupt interface between two stoichiometric slabs in vacuum, at 0 K, with the film strained to the substrate. Indices are on the axes of each space group's standard setting. Each crystal was relaxed beforehand in r²SCAN+rVV10 in VASP. The learned potential PET-MAD ranked its faces and endings, and with D3 chose the arrangement, and but for magnetic metals and some other magnets set the film's thinning and inner displacements and each slab's far face, which DFT holds as they are. r²SCAN+rVV10 in our DFT code (PAW, 480 eV, dipole correction) relaxed up to 6 Å on each side of the interface, and the same atoms of each slab alone, for up to three pairs of endings. The values are those of the pair with the highest work of separation less the cost of its two cuts, which is the potential's less what the bare slabs gain in DFT. Band edges are those of the unstrained bulk crystals in HSE06, plus any spin–orbit shift from r²SCAN in VASP, lined up by the atoms' potentials in each slab's middle, and followed to the interface along any field there.", "check_against_measurements": {"summary": "The valence offsets were compared with published measurements on 103 pairs, whatever face was measured, and the conduction offsets on 40, many of them derived from measured gaps. They were 0.91 and 0.93 eV off (root mean square). Half of the valence offsets were within 0.38 eV, but 19 missed by over 1 eV, and the worst by 3.9 eV. Sorted afterwards, those with a face that is said to be made neutral by a partly filled plane, or with a warning of a field, did no better than predicting no change, and those with a gap of over 6 eV were about 1.2 eV off. The work and the dipole are unchecked. About a fifth of the library was added after this comparison: most of its magnets, ordered alloys and semimetals, every crystal of over 24 atoms, and those with Pr, Nd or a noble gas.", "properties": {"valence offset": {"bar": "missed, with a mean error in a change of 0.92 eV, against a bar of 0.35 and 1.76 for predicting no change", "least_change_taken_as_resolved": "0.95 eV"}, "conduction offset": {"bar": "missed, with a mean error in a change of 0.70 eV, against a bar of 0.35 and 1.42 for predicting no change", "least_change_taken_as_resolved": "0.95 eV"}}}, "known_limit": "Our DFT code often warns that a k-mesh, which is shifted off Γ, lacks the crystal's symmetry. For 107 bulk crystals with that warning, the HSE06 gaps were within 0.1 eV of VASP's. Its effect on the slabs is untested.", "warnings": ["The 4f electrons of Pr are held in the core, as for a trivalent atom, by pslibrary's PAW files with an added f projector that was set by agreement with VASP.", "In real PrScO₃, 4f levels can lie inside this gap, which may then be narrower by over 1 eV, with a higher valence edge, and neither code has them.", "Nothing tests how far the two crystals would react in time, or whether this interface could be grown. Other faces, endings or oxygen contents can give very different values."], "caution": "Some of these results are doubtful; see the notes after them.", "substrate": {"formula": "PrScO3", "space_group": "Pnma", "lattice_lengths_A": [5.805, 8.038, 5.608], "face": "(100)", "cells_in_the_ending": 1, "outer_planes_before_relaxing": "O₂, PrO at 0.9 Å, Sc₂O at 1.2 Å, Pr at 1.5 Å", "on_the_relaxed_bare_face": "each element's outermost atom lies at a depth of 0.0 Å for O, 0.7 Å for Pr and 0.9 Å for Sc", "hse06_gap_eV": 6.07, "r2scan_rvv10_gap_without_spin_orbit_coupling_eV": 4.87, "spin_orbit_coupling_included": true, "bare_ionisation_energy_eV": 7.08, "bare_electron_affinity_eV": 1.01}, "film": {"formula": "InSb", "space_group": "F-43m", "lattice_lengths_A": [6.528, 6.528, 6.528], "face": "(110)", "cells_in_the_ending": 1, "outer_planes_before_relaxing": "InSb, InSb at 2.3 Å", "on_the_relaxed_bare_face": "each element's outermost atom lies at a depth of 0.0 Å for Sb and 0.8 Å for In", "note": "The lattice lengths are the unstrained crystal's, and the bare levels the strained film's.", "hse06_gap_eV": 0.09, "r2scan_rvv10_gap_without_spin_orbit_coupling_eV": 0.09, "spin_orbit_coupling_included": true, "bare_ionisation_energy_eV": 4.58, "bare_electron_affinity_eV": 4.49}, "fit": "3 cells of InSb(110) on 2 of PrScO₃(100), with [1-1-2] along [010], in 90.2 Å² and 200 atoms; the film is strained by +0.5% and −0.8% in the plane and +0.2% along its normal", "values": {"valence_offset_eV": 3.37, "conduction_offset_eV": -2.61, "work_of_separation_J_per_m2": 0.52, "shortest_distance_across_A": 2.08, "interface_dipole_eV": 0.87, "alignment": "straddling (type I), with the lower conduction edge in InSb and the higher valence edge in InSb"}, "standard_errors": {}, "definitions": {"valence_offset_eV": "The film's valence edge less the substrate's.", "conduction_offset_eV": "The film's conduction edge less the substrate's.", "work_of_separation_J_per_m2": "The energy to part the interface into two relaxed slabs, with the film still strained.", "shortest_distance_across_A": "The shortest distance between an atom of the substrate and one of the film.", "interface_dipole_eV": "How far joining raises the film's levels against the substrate's, from where a common vacuum level puts them."}, "search": ["the learned potential PET-MAD, with D3's dispersion, relaxed 32 placings, and has a work of separation of 0.56 J/m² for this one", "PrScO₃ ends, before relaxing and in one cell of its face, in O₂, PrO at 0.9 Å, Sc₂O at 1.2 Å, Pr at 1.5 Å", "InSb ends, before relaxing and in one cell of its face, in InSb, InSb at 2.3 Å", "the potential has no spin, and was given La in place of Pr"], "other_endings": [], "bonding": "shortest distance across 2.08 Å (Sb–O, the film's atom first); contacts within 1.17 times their covalent radii and 0.7 Å of both atoms' shortest: Sb–O 1.1 per nm² at 2.08 Å, In–O 2.2 per nm² at 2.21–2.22 Å, In–Sc 1.1 per nm² at 3.10 Å, Sb–Sc 2.2 per nm² at 3.34–3.40 Å, In–Pr 1.1 per nm² at 3.42 Å, Sb–Pr 2.2 per nm² at 3.51–3.66 Å", "structure": {"cell_A": [[0.0, 8.038, 0.0], [-11.217, 0.0, 0.0], [0.0, 0.0, 56.0]], "symbols": "O O Pr O Sc Sc O Pr O O O O Pr O Sc Sc O Pr O O O O Pr O Sc Sc O Pr O O O O Pr O Sc Sc O Pr O O O O Pr O Sc Sc O Pr O O O O Pr O Sc Sc O Pr O O O O Pr O Sc Sc O Pr O O O O Pr O Sc Sc O Pr O O O O Pr O Sc Sc O Pr O O O O Pr O Sc Sc O Pr O O O O Pr O Sc Sc O Pr O O O O Pr O Sc Sc O Pr O O O O Pr O Sc Sc O Pr O O O O Pr O Sc Sc O Pr O O In Sb In Sb In Sb In Sb In Sb In Sb In Sb In Sb In Sb In Sb In Sb In Sb In Sb In Sb In Sb In Sb In Sb In Sb In Sb In Sb In Sb In Sb In Sb In Sb In Sb In Sb In Sb In Sb In Sb In Sb", "substrate_atoms": 140, "positions_from_the_learned_potential_A": [[-1.95, 3.91, 6.9], [-1.95, 0.11, 6.91], [-2.71, 6.03, 7.6], [-5.12, 2.01, 7.52], [-5.77, 0.1, 7.85], [-5.78, 3.92, 7.85], [-0.38, 6.03, 7.89], [-2.84, 2.01, 7.96], [-3.99, 4.41, 8.96], [-3.99, 7.64, 8.96], [-1.11, 3.62, 9.58], [-1.1, 0.39, 9.58], [-5.51, 6.03, 10.38], [-3.37, 2.01, 10.47], [-2.84, 0.02, 10.68], [-2.84, 4.01, 10.68], [-2.27, 6.03, 10.81], [-0.07, 2.01, 11.01], [-4.49, 4.46, 11.87], [-4.49, 7.6, 11.87], [-1.68, 3.58, 12.44], [-1.68, 0.44, 12.44], [-2.88, 6.03, 13.3], [-5.02, 2.01, 13.4], [-5.61, 0.0, 13.61], [-5.61, 4.02, 13.61], [-0.58, 6.03, 13.82], [-2.73, 2.01, 13.92], [-3.93, 4.46, 14.78], [-3.93, 7.6, 14.78], [-1.12, 3.58, 15.34], [-1.12, 0.44, 15.34], [-5.53, 6.03, 16.2], [-3.39, 2.01, 16.3], [-2.8, 0.0, 16.51], [-2.8, 4.02, 16.51], [-2.22, 6.03, 16.72], [-0.08, 2.01, 16.82], [-4.49, 4.46, 17.68], [-4.49, 7.6, 17.68], [-1.68, 3.58, 18.25], [-1.68, 0.44, 18.25], [-2.88, 6.03, 19.1], [-5.02, 2.01, 19.2], [-5.61, 0.0, 19.41], [-5.61, 4.02, 19.41], [-0.58, 6.03, 19.63], [-2.73, 2.01, 19.73], [-3.93, 4.46, 20.58], [-3.93, 7.6, 20.58], [-1.11, 3.61, 21.16], [-1.11, 0.39, 21.17], [-5.57, 6.02, 22.0], [-3.3, 2.01, 22.11], [-2.79, 8.02, 22.34], [-2.79, 4.03, 22.33], [-2.24, 6.02, 22.56], [-0.12, 2.0, 22.64], [-4.52, 4.45, 23.42], [-4.55, 7.63, 23.37], [-1.68, 3.59, 24.09], [-1.69, 0.4, 24.14], [-2.77, 5.97, 25.02], [-5.06, 2.01, 24.8], [-5.55, 7.97, 25.08], [-5.49, 4.08, 25.15], [-0.39, 6.01, 25.14], [-2.89, 2.02, 25.61], [-3.77, 4.16, 26.11], [-3.86, 7.8, 26.08], [-7.56, 3.91, 6.9], [-7.56, 0.11, 6.91], [-8.32, 6.03, 7.6], [-10.72, 2.01, 7.52], [-0.17, 0.1, 7.85], [-0.17, 3.92, 7.85], [-5.99, 6.03, 7.89], [-8.44, 2.01, 7.96], [-9.6, 4.41, 8.96], [-9.6, 7.64, 8.96], [-6.71, 3.62, 9.58], [-6.71, 0.39, 9.58], [-11.12, 6.03, 10.38], [-8.97, 2.01, 10.47], [-8.45, 0.02, 10.68], [-8.45, 4.01, 10.68], [-7.88, 6.03, 10.81], [-5.68, 2.01, 11.01], [-10.1, 4.46, 11.87], [-10.1, 7.6, 11.87], [-7.29, 3.58, 12.44], [-7.29, 0.44, 12.44], [-8.49, 6.03, 13.3], [-10.63, 2.01, 13.4], [0.0, 0.0, 13.61], [0.0, 4.02, 13.61], [-6.19, 6.03, 13.82], [-8.33, 2.01, 13.92], [-9.53, 4.46, 14.78], [-9.53, 7.6, 14.78], [-6.73, 3.58, 15.34], [-6.73, 0.44, 15.34], [-11.14, 6.03, 16.2], [-9.0, 2.01, 16.3], [-8.41, 0.0, 16.51], [-8.41, 4.02, 16.51], [-7.83, 6.03, 16.72], [-5.69, 2.01, 16.82], [-10.1, 4.46, 17.68], [-10.1, 7.6, 17.68], [-7.29, 3.58, 18.25], [-7.29, 0.44, 18.25], [-8.49, 6.03, 19.1], [-10.63, 2.01, 19.2], [0.0, 0.0, 19.41], [0.0, 4.02, 19.41], [-6.19, 6.03, 19.63], [-8.33, 2.01, 19.73], [-9.53, 4.46, 20.58], [-9.53, 7.6, 20.58], [-6.76, 3.6, 21.12], [-6.76, 0.42, 21.12], [-11.16, 6.03, 22.08], [-8.94, 2.01, 22.24], [-8.42, 8.02, 22.29], [-8.41, 4.04, 22.3], [-7.91, 6.04, 22.56], [-5.63, 2.02, 22.52], [-10.08, 4.33, 23.49], [-10.08, 7.72, 23.53], [-7.26, 3.66, 24.05], [-7.3, 0.36, 24.05], [-8.43, 6.08, 25.0], [-10.83, 2.01, 25.09], [-11.17, 7.98, 25.25], [-11.18, 4.06, 25.18], [-6.19, 6.03, 25.4], [-8.51, 2.02, 25.17], [-9.28, 4.2, 26.26], [-9.32, 7.97, 26.33], [-4.69, 3.12, 48.28], [-2.03, 2.89, 49.1], [-4.99, 6.7, 46.59], [-5.9, 1.34, 46.5], [-4.96, 2.73, 44.22], [-2.14, 2.72, 44.22], [-4.96, 6.74, 41.91], [-5.88, 1.38, 41.91], [-4.96, 2.73, 39.6], [-2.14, 2.72, 39.6], [-4.96, 6.74, 37.28], [-5.88, 1.38, 37.28], [-4.96, 2.73, 34.97], [-2.14, 2.72, 34.97], [-4.96, 6.74, 32.66], [-5.88, 1.38, 32.66], [-5.11, 2.81, 30.33], [-2.25, 2.84, 30.34], [-4.36, 7.44, 28.22], [-6.15, 1.69, 27.86], [-8.43, 5.8, 48.28], [-5.77, 5.57, 49.1], [-8.73, 1.34, 46.59], [-9.64, 4.02, 46.5], [-8.7, 5.41, 44.22], [-5.88, 5.4, 44.22], [-8.7, 1.39, 41.91], [-9.62, 4.06, 41.91], [-8.7, 5.41, 39.6], [-5.88, 5.4, 39.6], [-8.7, 1.39, 37.28], [-9.62, 4.06, 37.28], [-8.7, 5.41, 34.97], [-5.88, 5.4, 34.97], [-8.7, 1.39, 32.66], [-9.62, 4.06, 32.66], [-8.54, 5.2, 30.27], [-5.73, 5.58, 30.16], [-8.86, 0.85, 28.26], [-9.81, 3.66, 28.16], [-0.95, 0.44, 48.28], [-9.5, 0.21, 49.1], [-1.25, 4.02, 46.59], [-2.16, 6.7, 46.5], [-1.22, 0.05, 44.22], [-9.62, 0.05, 44.22], [-1.22, 4.07, 41.91], [-2.14, 6.74, 41.91], [-1.22, 0.05, 39.6], [-9.62, 0.05, 39.6], [-1.22, 4.07, 37.28], [-2.14, 6.74, 37.28], [-1.22, 0.05, 34.97], [-9.62, 0.05, 34.97], [-1.22, 4.07, 32.66], [-2.14, 6.74, 32.66], [-1.21, 0.23, 30.55], [-9.67, 7.8, 30.61], [-1.44, 4.21, 27.99], [-1.57, 7.12, 28.08]], "relaxed_positions_A": [[-1.95, 3.91, 6.9], [-1.95, 0.11, 6.91], [-2.71, 6.03, 7.6], [-5.12, 2.01, 7.52], [-5.77, 0.1, 7.85], [-5.78, 3.92, 7.85], [-0.38, 6.03, 7.89], [-2.84, 2.01, 7.96], [-3.99, 4.41, 8.96], [-3.99, 7.64, 8.96], [-1.11, 3.62, 9.58], [-1.1, 0.39, 9.58], [-5.51, 6.03, 10.38], [-3.37, 2.01, 10.47], [-2.84, 0.02, 10.68], [-2.84, 4.01, 10.68], [-2.27, 6.03, 10.81], [-0.07, 2.01, 11.01], [-4.49, 4.46, 11.87], [-4.49, 7.6, 11.87], [-1.68, 3.58, 12.44], [-1.68, 0.44, 12.44], [-2.88, 6.03, 13.3], [-5.02, 2.01, 13.4], [-5.61, 0.0, 13.61], [-5.61, 4.02, 13.61], [-0.58, 6.03, 13.82], [-2.73, 2.01, 13.92], [-3.93, 4.46, 14.78], [-3.93, 7.6, 14.78], [-1.12, 3.58, 15.34], [-1.12, 0.44, 15.34], [-5.53, 6.03, 16.2], [-3.39, 2.01, 16.3], [-2.8, 0.0, 16.51], [-2.8, 4.02, 16.51], [-2.22, 6.03, 16.72], [-0.08, 2.01, 16.82], [-4.49, 4.46, 17.68], [-4.49, 7.6, 17.68], [-1.68, 3.58, 18.25], [-1.68, 0.44, 18.25], [-2.88, 6.03, 19.1], [-5.02, 2.01, 19.2], [-5.61, 0.0, 19.41], [-5.61, 4.02, 19.41], [-0.58, 6.03, 19.63], [-2.73, 2.01, 19.73], [-3.93, 4.46, 20.58], [-3.93, 7.6, 20.58], [-1.12, 3.59, 21.14], [-1.12, 0.41, 21.15], [-5.55, 6.02, 21.97], [-3.33, 2.01, 22.1], [-2.79, 8.03, 22.33], [-2.79, 4.03, 22.31], [-2.22, 6.03, 22.53], [-0.13, 1.99, 22.65], [-4.51, 4.46, 23.4], [-4.54, 7.62, 23.37], [-1.67, 3.57, 24.05], [-1.66, 0.43, 24.1], [-2.78, 5.98, 24.94], [-5.07, 2.02, 24.82], [-5.55, 7.97, 25.07], [-5.5, 4.1, 25.16], [-0.4, 6.02, 25.1], [-2.88, 2.03, 25.53], [-3.79, 4.23, 26.08], [-3.85, 7.78, 26.05], [-7.56, 3.91, 6.9], [-7.56, 0.11, 6.91], [-8.32, 6.03, 7.6], [-10.72, 2.01, 7.52], [-0.17, 0.1, 7.85], [-0.17, 3.92, 7.85], [-5.99, 6.03, 7.89], [-8.44, 2.01, 7.96], [-9.6, 4.41, 8.96], [-9.6, 7.64, 8.96], [-6.71, 3.62, 9.58], [-6.71, 0.39, 9.58], [-11.12, 6.03, 10.38], [-8.97, 2.01, 10.47], [-8.45, 0.02, 10.68], [-8.45, 4.01, 10.68], [-7.88, 6.03, 10.81], [-5.68, 2.01, 11.01], [-10.1, 4.46, 11.87], [-10.1, 7.6, 11.87], [-7.29, 3.58, 12.44], [-7.29, 0.44, 12.44], [-8.49, 6.03, 13.3], [-10.63, 2.01, 13.4], [0.0, 0.0, 13.61], [0.0, 4.02, 13.61], [-6.19, 6.03, 13.82], [-8.33, 2.01, 13.92], [-9.53, 4.46, 14.78], [-9.53, 7.6, 14.78], [-6.73, 3.58, 15.34], [-6.73, 0.44, 15.34], [-11.14, 6.03, 16.2], [-9.0, 2.01, 16.3], [-8.41, 0.0, 16.51], [-8.41, 4.02, 16.51], [-7.83, 6.03, 16.72], [-5.69, 2.01, 16.82], [-10.1, 4.46, 17.68], [-10.1, 7.6, 17.68], [-7.29, 3.58, 18.25], [-7.29, 0.44, 18.25], [-8.49, 6.03, 19.1], [-10.63, 2.01, 19.2], [0.0, 0.0, 19.41], [0.0, 4.02, 19.41], [-6.19, 6.03, 19.63], [-8.33, 2.01, 19.73], [-9.53, 4.46, 20.58], [-9.53, 7.6, 20.58], [-6.75, 3.59, 21.11], [-6.76, 0.44, 21.11], [-11.13, 6.03, 22.05], [-8.98, 2.01, 22.2], [-8.41, 8.04, 22.29], [-8.4, 4.03, 22.3], [-7.88, 6.04, 22.54], [-5.65, 2.03, 22.56], [-10.07, 4.37, 23.48], [-10.07, 7.68, 23.52], [-7.26, 3.64, 24.02], [-7.29, 0.41, 24.03], [-8.46, 6.08, 24.94], [-10.8, 2.01, 25.04], [-11.16, 7.98, 25.25], [-11.19, 4.07, 25.16], [-6.22, 6.04, 25.39], [-8.5, 2.04, 25.21], [-9.31, 4.21, 26.27], [-9.3, 7.95, 26.32], [-4.61, 3.11, 48.28], [-1.94, 2.88, 49.09], [-4.9, 6.69, 46.59], [-5.82, 1.33, 46.5], [-4.87, 2.71, 44.22], [-2.06, 2.71, 44.22], [-4.87, 6.73, 41.91], [-5.79, 1.37, 41.91], [-4.87, 2.71, 39.59], [-2.06, 2.71, 39.6], [-4.87, 6.73, 37.28], [-5.79, 1.37, 37.28], [-4.87, 2.71, 34.97], [-2.06, 2.71, 34.97], [-4.87, 6.73, 32.66], [-5.79, 1.37, 32.66], [-4.99, 2.81, 30.35], [-2.13, 2.81, 30.34], [-4.3, 7.44, 28.19], [-6.1, 1.66, 27.95], [-8.34, 5.79, 48.28], [-5.68, 5.56, 49.09], [-8.64, 1.33, 46.59], [-9.56, 4.01, 46.5], [-8.61, 5.39, 44.22], [-5.79, 5.39, 44.22], [-8.61, 1.37, 41.91], [-9.53, 4.05, 41.91], [-8.61, 5.39, 39.59], [-5.79, 5.39, 39.6], [-8.61, 1.37, 37.28], [-9.53, 4.05, 37.28], [-8.61, 5.39, 34.97], [-5.79, 5.39, 34.97], [-8.61, 1.37, 32.66], [-9.53, 4.05, 32.66], [-8.4, 5.18, 30.27], [-5.61, 5.57, 30.14], [-8.79, 0.82, 28.27], [-9.78, 3.65, 28.22], [-0.87, 0.43, 48.28], [-9.42, 0.2, 49.09], [-1.16, 4.01, 46.59], [-2.08, 6.69, 46.5], [-1.14, 0.03, 44.22], [-9.53, 0.03, 44.22], [-1.14, 4.05, 41.91], [-2.06, 6.73, 41.91], [-1.14, 0.03, 39.59], [-9.53, 0.03, 39.6], [-1.14, 4.05, 37.28], [-2.06, 6.73, 37.28], [-1.14, 0.03, 34.97], [-9.53, 0.03, 34.97], [-1.14, 4.05, 32.66], [-2.06, 6.73, 32.66], [-1.15, 0.18, 30.5], [-9.6, 7.76, 30.63], [-1.47, 4.08, 27.88], [-1.52, 7.05, 28.04]], "largest_force_eV_per_A": 0.042}, "notes_on_the_results": {"warnings": ["r²SCAN inverts InSb's bands, at least with spin–orbit coupling, so its shifts are those of its p and s levels at Γ, which were told apart once beforehand. Its edges are less sure for that."]}, "run_times": ["structure search with the learned potential PET-MAD and D3 (200 atoms): 266 s on 16 vCPUs (AMD EPYC).", "r²SCAN+rVV10 potentials and edges of a bulk crystal in our DFT code, 2 runs (2 to 20 atoms): 5 to 6 s each on 16 vCPUs (AMD EPYC).", "HSE06 band edges of a bulk crystal in our DFT code (20 atoms): 122 s on 60 vCPUs (AMD EPYC).", "HSE06 band edges of a bulk crystal in our DFT code (2 atoms): 6 s on 16 vCPUs (AMD EPYC).", "r²SCAN+rVV10 relaxation of a slab in our DFT code, 3 runs (60 to 200 atoms): 53 to 942 s each on 16 vCPUs (AMD EPYC).", "r²SCAN+rVV10 single point of a slab in our DFT code, 3 runs (60 to 200 atoms): 120 to 623 s each on 16 vCPUs (AMD EPYC, Intel Xeon)."]}